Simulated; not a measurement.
{"reaction": "CoCl2 + Si2Cl6 → Co(SiCl3)Cl + SiCl4", "what": "Silylation in the gas: Cl on Co changes places with SiCl3 on the Si of Si2Cl6.", "about": "One reaction of two uncharged molecules in the gas. The first is a precursor for atomic layer or chemical vapour deposition, a fragment of one or the product of its earlier exchanges, and the other a co-reactant, etchant, by-product or radical that it may meet. Such reactions run where doses overlap, and are only analogues of those on a surface. The reaction was listed by rule, so the same pair may react faster in another way, and its molecules may never have been made. Each is taken as a monomer, though some, such as BH3 and many of Al's, dimerise. Formulas show which atoms are joined, and no multiple bonds.", "method": {"program": "PySCF 2.15.1, in Gaussian basis sets with density fitting. Elements beyond Kr have scalar-relativistic core potentials, and lighter ones no relativity.", "search": "The learned potential OrbMol-v2 searched each molecule's shapes, conformers and spins. It sought the path from random guesses with the bonds half made, and by drawing the free molecules together, and followed each saddle down on both sides. Isomers of one complex are taken to interconvert freely.", "structures": "The lowest few forms of each molecule and the lowest path's saddles were relaxed in ωB97X-D3(BJ), in def2-TZVP with def2-SVP on C and H. So were that path's intermediates, and the reactants' complex and the deepest one where the potential binds them by over 34 kJ/mol, in one whole spin. That functional also gave the harmonic vibrations (by finite differences), the dipoles, the Mayer bond orders and the Hirshfeld charges, whose free atoms are spherical, spin-restricted Hartree–Fock ones.", "energies": "Single points on those structures in def2-TZVPD, with no counterpoise correction. ωB97M-V is the main method, and each molecule has the spin that is lowest in it. Open shells are unrestricted, and so is a singlet saddle, pair's complex or molecule with a partly filled d shell, where ωB97X-D3(BJ) finds that lower. Those states were tested for stability only in that functional, from which the others start. The d⁰ molecules of Cr, Ru and Os were tested too, unless a doubt says otherwise, but are taken as open shells only where all four functionals prefer that by 8 kJ/mol or more, since exact exchange favours it. Other singlet molecules are restricted and untested. r²SCAN has no exact exchange, and usually puts barriers too low. Spin–orbit coupling is left out, but for the levels of free O, OH and halogen atoms, which are from separate first-order PBE0 runs in our DFT code.", "CCSD(T)": "On restricted Hartree–Fock orbitals with a frozen core, in def2-TZVPP, plus MP2's change on going to def2-QZVPP. It isn't extrapolated to a complete basis. Transition metals' outer s and p shells, and the d shells of Ga to Br and In to I, are correlated in these valence bases with no counterpoise correction, which overbinds their saddles and complexes (by up to 26 kJ/mol, or 39%, in a few tests in MP2).", "thermal_terms": "Ideal gases at 1 bar, of rigid rotors with unscaled harmonic vibrations, each in one conformer. The entropy of modes under about 100 cm⁻¹ is damped by Grimme's formula. All the methods share these terms."}, "known_errors": ["Against measurements on small molecules, ωB97M-V missed three of our five marks. Its reaction enthalpies are off by 7 kJ/mol on average (8%) in 27 cases with no transition metal, which passed, and by 20 (24%) in 14 with one, which missed. Its 16 rates of abstraction are off threefold on average, which passed. Its 12 other rates are off twentyfold, and their changes between like cases by 106%, which missed. The worst are its only two of transition metals: Ti(NMe2)4 with NH3 is ten million times too slow, for no known reason, and Fe(CO)4 with H2, which changes spin, 20,000 times too fast. Its 20 activation energies are off by 7 kJ/mol (42%), which missed. In that order CCSD(T), which lacks that Ti case, is off by 6%, 16%, elevenfold, eightfold and 21%. Four more cases have no calculated rate. Nearly all the rates are of silanes and germanes, and none is of Mo, W, Ru, Rh or Ir, nor of an exchange between centres, a silylation, an addition to an oxo or a transfer of O.", "In 47 random cases with a rate, most of them small, a separate search from other random starts gave one over ten times higher in 1 (2%), by 300,000 times, and over ten times lower in 2.", "DFT refines only the potential's lowest saddle for a stage, unless that fails. "], "molecules": {"CoCl2": {"spin": "quartet", "reacting_bonds": ["Co–Cl 2.09 Å, order 1.13"], "charges_e": ["Co +0.44"], "dipole_D": 0.0, "symmetry_number": 2}, "Si2Cl6": {"spin": "singlet", "reacting_bonds": ["Si–Si 2.31 Å, order 0.90"], "charges_e": ["Si +0.24"], "dipole_D": 0.0, "symmetry_number": 6}, "Co(SiCl3)Cl": {"spin": "quartet", "other_spins_over_it_kJ_mol": {"doublet": {"ωB97M-V": 25.4, "PW6B95-D3(BJ)": 19.3, "PBE0-D3(BJ)": 33.9, "r²SCAN-D4": -15.4}}, "reacting_bonds": ["Co–Si 2.38 Å, order 0.93"], "charges_e": ["Co +0.47"], "dipole_D": 0.44, "symmetry_number": 3}, "SiCl4": {"spin": "singlet", "reacting_bonds": ["Si–Cl 2.02 Å, order 1.25"], "charges_e": ["Si +0.34"], "dipole_D": 0.01, "symmetry_number": 12}}, "reaction_enthalpy_at_298_K_kJ_mol": {"ωB97M-V": 42.6, "PW6B95-D3(BJ)": 45.1, "PBE0-D3(BJ)": 44.7, "r²SCAN-D4": 50.1, "CCSD(T)": 45.5, "range": "7.5 kJ/mol, 16% of their mean size", "signs": "agree"}, "of_which_zero_point_kJ_mol": -0.2, "reaction_entropy_at_298_K_J_mol_K": 15.9, "ωB97M-V_reaction_free_energy_at_1_bar_kJ_mol": {"100 °C": 36.2, "200 °C": 34.0, "300 °C": 31.7, "400 °C": 29.4}, "paths": [{"whole_spin": "quartet", "tries": 192, "path": "The lowest found, which DFT didn't confirm whole, so it has no rate. A lower one may exist.", "stages": [{"saddle_between": "the reactants' complex and an intermediate that of the reacting bonds has only the old Co–Cl and the new Si–Cl, by descents in DFT", "imaginary_mode_cm-1": "145i", "enthalpy_over_the_free_reactants_at_298_K_kJ_mol": {"ωB97M-V": 56.2, "PW6B95-D3(BJ)": 51.7, "PBE0-D3(BJ)": 59.7, "r²SCAN-D4": 68.2, "range": "16.5 kJ/mol, 28% of their mean size", "signs": "agree"}, "of_which_zero_point_kJ_mol": -0.3, "entropy_at_298_K_J_mol_K": -159.6, "parting": ["Co–Cl 2.45 Å, order 0.39", "Si–Si 2.94 Å, order 0.34"], "forming": ["Co–Si 2.97 Å, order 0.06", "Si–Cl 2.12 Å, order 0.97"], "other_bonds_between_the_two": ["Co–Cl 2.36 Å, order 0.51", "Co–Cl 2.36 Å, order 0.50"], "charge_on_the_first_reactants_atoms_e": 0.03, "spin_on_them": 2.86, "structure_Å": "Co 0.00 0.00 0.00; Cl -1.37 -0.80 1.87; Cl 1.65 1.14 0.72; Cl -2.71 -1.99 -3.18; Si -2.21 -1.54 -1.24; Cl -1.78 0.66 -1.40; Cl -0.01 -2.00 -1.24; Si -3.11 -1.96 1.52; Cl -3.60 -2.17 3.50; Cl -4.71 -0.95 0.82; Cl -2.77 -3.89 1.00"}, {"no_saddle_in_DFT": "The potential has one between an intermediate that of the reacting bonds has only the old Co–Cl and the new Si–Cl and the products' complex. DFT converged one from it, but its descents didn't reach those minima.", "electronic_energy_of_the_potentials_saddle_over_the_free_reactants_kJ_mol": {"ωB97M-V": 55.5, "PW6B95-D3(BJ)": 47.9, "PBE0-D3(BJ)": 62.3, "r²SCAN-D4": 53.7, "range": "14.4 kJ/mol, 26% of their mean size", "signs": "agree"}}], "lowest_complexes_found": [{"what": "the reactants' complex", "enthalpy_over_the_free_reactants_at_298_K_kJ_mol": {"ωB97M-V": -42.6, "PW6B95-D3(BJ)": -50.5, "PBE0-D3(BJ)": -45.2, "r²SCAN-D4": -41.2, "range": "9.3 kJ/mol, 21% of their mean size", "signs": "agree"}, "entropy_at_298_K_J_mol_K": -155.3, "parting": ["Co–Cl 2.19 Å, order 0.83", "Si–Si 2.34 Å, order 0.89"], "forming": ["Co–Si 3.43 Å, order 0.03", "Si–Cl 3.31 Å, order 0.08"], "other_bonds_between_the_two": ["Co–Cl 2.50 Å, order 0.32", "Co–Cl 2.50 Å, order 0.32"], "charge_on_the_first_reactants_atoms_e": -0.3, "spin_on_them": 2.9}]}], "doubts": ["Some of these results are doubtful; see the notes after them."], "notes_on_the_results": {"doubts": ["Co(SiCl3)Cl is lower as a doublet in r²SCAN-D4 (15 kJ/mol), but every method's values are for the quartet."]}, "run_times": ["search over shapes, conformers and spins, with the learned potential OrbMol-v2, 4 runs (3 to 8 atoms): 10 to 29 s each on 4 vCPUs (AMD EPYC, Intel Xeon).", "ωB97X-D3(BJ) relaxations and vibrations, and single points in four functionals, in PySCF, 2 runs (3 to 6 atoms): 1,022 to 4,623 s each on 16 vCPUs (AMD EPYC).", "ωB97X-D3(BJ) relaxations and vibrations, and single points in four functionals, in PySCF, 2 runs (5 to 8 atoms): 105 to 576 s each on 8 vCPUs (AMD EPYC).", "search for a reaction's path, with the learned potential OrbMol-v2, 2 runs (11 atoms): 232 to 408 s each on 16 vCPUs (AMD EPYC).", "ωB97X-D3(BJ) saddle search and vibrations, and single points in four functionals, in PySCF, 2 runs (11 atoms): 19,409 to 53,834 s each on 16 vCPUs (AMD EPYC).", "ωB97X-D3(BJ) relaxation of a complex, its vibrations, and single points in four functionals, in PySCF (11 atoms): 8,845 s on 16 vCPUs (AMD EPYC).", "ωB97X-D3(BJ) relaxation of a complex, in PySCF (11 atoms): 8,704 s on 16 vCPUs (AMD EPYC).", "CCSD(T) in a triple-zeta basis, and MP2 in that and a quadruple-zeta one, in PySCF, 2 runs (3 to 5 atoms): 164 to 379 s each on 8 vCPUs (AMD EPYC).", "CCSD(T) in a triple-zeta basis, and MP2 in that and a quadruple-zeta one, in PySCF, 2 runs (6 to 8 atoms): 1,452 to 3,412 s each on 16 vCPUs (AMD EPYC)."]}